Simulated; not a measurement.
{"formula": "UAs2S6", "space_group": "P4_2/m", "property": "orbital make-up of the electronic states", "method": {"name": "r²SCAN+rVV10, with Löwdin's projections of the states", "program": "our DFT code", "known_error": "In our tests on 61 crystals, our DFT code and VASP agreed within 0.05 eV on a centre and 1 point on a share nine times in ten, but another choice of orbitals often changes a share by 10 to 60% of itself, and typically moves a centre by 0.1 eV, or by 0.3 for an early metal's d and 0.7 for a metal's p."}, "notes": ["Our DFT code projects the states on free atoms' orbitals, made orthogonal by Löwdin's method, and our own script averages over energy, so counts and shares are approximate.", "A shell's centre is the mean energy of the middle 80% of its filled states, over all its element's atoms, and its marks are the means around their 10% and 90% points. Its count includes its share of the bonds, so a formally empty shell has one too.", "Energies are from the valence-band top, and states are counted down to −12 eV, or −17 for U 6d, As 4s, As 4p and S 3p. A shell may have gaps between its marks, so its centre is a mean and needn't be a level. Weight in a distant band can pull a mark far out, and the centre too.", "In reality the 5f states of U are much changed by spin–orbit coupling and by correlation, which are left out, so their figures are only a rough guide.", "The shares of the highest filled and the lowest empty state are means over any states that are degenerate with them. Those within 0.3 eV can differ, since a flatter band nearby can outweigh that state.", "The rest of the states lies in shells that aren't named, such as most elements' outer s, or in no orbital, as between the atoms. Most metals' empty p shells aren't projected on, so their neighbours' counts and shares take in part of that weight.", "The d shell of U is wide enough to take in part of the neighbours' states, so its weight in the filled states can be too high.", "The remaining notes are on the crystal's structure and ground state.", "With spin–orbit coupling a gap in r²SCAN+rVV10 is usually too narrow, so it needn't be nearer the real one than the gap without."], "caution": "The crystal's structure or ground state is in some doubt; see the notes after the results.", "structure": {"cell": {"a": 7.109, "c": 9.477}, "sites": [["U", "2e", 0, 0, 0.25], ["As", "4j", 0.1986, 0.3189, 0], ["S", "4j", 0.0963, 0.7997, 0], ["S", "8k", 0.1623, 0.6842, 0.3154]], "relaxed_in": "r²SCAN+rVV10", "starting_structure": "a guess, made by putting other elements into another crystal's structure, and relaxing or resizing it with learned potentials"}, "values": {"filled_shells": {"U 6d": {"electrons_per_atom": 2.8, "centre_eV": null, "lower_mark_eV": null, "upper_mark_eV": -1.3}, "U 5f": {"electrons_per_atom": 2.8, "centre_eV": -1.29, "lower_mark_eV": -2.9, "upper_mark_eV": -0.3}, "As 4s": {"electrons_per_atom": 1.7, "centre_eV": -10.42, "lower_mark_eV": -14.7, "upper_mark_eV": -2.3}, "As 4p": {"electrons_per_atom": 2.7, "centre_eV": null, "lower_mark_eV": null, "upper_mark_eV": -1.4}, "S 3p": {"electrons_per_atom": 4.3, "centre_eV": -2.45, "lower_mark_eV": -5.3, "upper_mark_eV": -0.6}}, "shares_within_0.3_eV_of_the_valence_band_top_percent": {"S 3p": 63, "U 5f": 23, "As 4p": 5, "As 4s": 4, "U 6d": 2, "the rest": 2}, "shares_within_0.3_eV_of_the_conduction_band_bottom_percent": {"U 5f": 86, "S 3p": 9, "As 4p": 2, "U 6d": 2, "the rest": 1}, "shares_of_the_highest_filled_state_percent": {"S 3p": 89, "U 6d": 5, "As 4p": 1, "U 5f": 1, "the rest": 3}, "shares_of_the_lowest_empty_state_percent": {"U 5f": 95, "S 3p": 4, "the rest": 1}}, "ground_state": {"method": "r²SCAN+rVV10", "program": "our DFT code", "energy_above_hull_meV_per_atom": 136, "magnetic_order": "none"}, "notes_on_the_results": {"notes": ["Part of U 6d lies far down, among the s bands, which pull its lower mark down to −13.0 eV, and can pull its centre too, which comes out at −5.15 eV, so neither is given as a value.", "Part of As 4p lies far down, among the s bands, which pull its lower mark down to −12.4 eV, and can pull its centre too, which comes out at −4.67 eV, so neither is given as a value.", "The remaining notes are on the crystal's structure and ground state.", "At its size, the gap in r²SCAN+rVV10 is typically 20 to 40% too narrow, by our tests, and can be under half the real one."]}, "run_times": {"this_property": ["Our DFT code, r²SCAN+rVV10 single point with density of states (18 atoms, 48 k-points, 384-point k-mesh for the density of states): 42 s on 16 vCPUs (Intel Xeon)."]}}